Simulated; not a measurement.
{"series": "Mo clusters on Mo(110)", "what_changes": "the number of atoms", "about": "These values are gathered from the members' own records, and the series may have further members that aren't given here. A pair of members is compared in the methods that have both. The methods disagree on it if two put it in opposite orders, each by more than any stated margin, and it's otherwise too close to tell if one is within that margin. Signs are counted likewise. A percentage is null where the mean size is within the margin. Agreement between methods doesn't show that they're right.", "quantities": [{"quantity": "binding of the last atom, against a lone adatom, in eV", "methods_and_checks": ["Slab DFT in our DFT code, on the lowest flat and heaped clusters that a search with learned potentials and DFT found. Each semilocal method relaxed those, and any hybrid's or VASP's values are single points. A positive binding is a gain. One that breaks or much stretches a bond of the slab counts as reacted, and is used only where no other was found, or where most clusters react. A cluster is heaped if an atom sits on top of others, or stands over 1.2 Å above one and clearly further from the slab, so an upright one counts. Any other is called flat, and can be tilted, puckered or even three-dimensional. Either may be a saddle. This method missed our own marks against measurements. In r²SCAN+rVV10, dimers' binding on metals had a median error of 47% (0.09 eV; always guessing the measured median gives 34%), too strong in 6 of 14, with the right sign in 10 of 11 changes over 0.1 eV. Lone atoms' binding, nearly all on metals, had a median error of 26% (0.53 eV; always guessing the measured median gives 15%), too strong in 21 of 26, with the right sign in 48 of 62 changes over 0.1 eV. Whether the flat cluster of six is the lower gave the observed wetting in 50 of 59 pairs, and wrongly said 'wets' in 9 and 'does not wet' in 0, while guessing that metals alone are wetted gets 50. No nitride, silica or passivated face was among these. The search can miss a form's lowest cluster, and the slab, its mesh or a sheet's cell can be too small. A search of twice the effort from another seed, on 25 random pairs whose surface mostly stays intact, ended over 0.1 eV lower for 8 of 129 structures and as much higher for 1 (by at most 1.2 eV, or 11% of that one's binding against free atoms). It found 6 forms that the first hadn't, and missed 3. With a denser mesh (and a metal one layer thicker) or a wider sheet, the binding per atom of 12 clusters of four against free atoms moved by at most 0.09 eV (2%). Heaped less flat moved by at most 0.11 eV (10% of its mean size), but for one case whose new search missed the lowest heap, by 2.0 eV."], "members": [{"member": "2 atoms", "r²SCAN+rVV10": 0.38, "RPBE": 0.36, "PBEsol": 0.47}, {"member": "3 atoms", "r²SCAN+rVV10": 0.43, "RPBE": 0.37, "PBEsol": 0.47}, {"member": "4 atoms", "r²SCAN+rVV10": 0.82, "RPBE": 0.65, "PBEsol": 0.9}, {"member": "5 atoms", "r²SCAN+rVV10": 0.35, "RPBE": 0.31, "PBEsol": 0.42}, {"member": "6 atoms", "r²SCAN+rVV10": 0.91, "RPBE": 0.76, "PBEsol": 1.01}], "agreement": {"margin": 0.05, "all methods": {"on_each_member's_sign": {"agree": 5, "disagree": 0}, "on_each_pair's_order": {"agree": 7, "disagree": 0, "too_close_to_tell": 3}}, "RPBE against r²SCAN+rVV10": {"on_each_member's_sign": {"agree": 5, "disagree": 0}, "on_each_pair's_order": {"agree": 8, "disagree": 0, "too_close_to_tell": 2}, "mean_difference": -0.088, "mean_absolute_difference_as_percent_of_the_mean_size": 15.2, "mean_absolute_difference_in_changes_between_members_as_percent_of_their_mean_size": 26.3}, "PBEsol against r²SCAN+rVV10": {"on_each_member's_sign": {"agree": 5, "disagree": 0}, "on_each_pair's_order": {"agree": 7, "disagree": 0, "too_close_to_tell": 3}, "mean_difference": 0.076, "mean_absolute_difference_as_percent_of_the_mean_size": 13.1, "mean_absolute_difference_in_changes_between_members_as_percent_of_their_mean_size": 9.0}}}, {"quantity": "energy per atom over the bulk metal, in eV", "methods_and_checks": ["Slab DFT in our DFT code, on the lowest flat and heaped clusters that a search with learned potentials and DFT found. Each semilocal method relaxed those, and any hybrid's or VASP's values are single points. A positive binding is a gain. One that breaks or much stretches a bond of the slab counts as reacted, and is used only where no other was found, or where most clusters react. A cluster is heaped if an atom sits on top of others, or stands over 1.2 Å above one and clearly further from the slab, so an upright one counts. Any other is called flat, and can be tilted, puckered or even three-dimensional. Either may be a saddle. This method missed our own marks against measurements. In r²SCAN+rVV10, dimers' binding on metals had a median error of 47% (0.09 eV; always guessing the measured median gives 34%), too strong in 6 of 14, with the right sign in 10 of 11 changes over 0.1 eV. Lone atoms' binding, nearly all on metals, had a median error of 26% (0.53 eV; always guessing the measured median gives 15%), too strong in 21 of 26, with the right sign in 48 of 62 changes over 0.1 eV. Whether the flat cluster of six is the lower gave the observed wetting in 50 of 59 pairs, and wrongly said 'wets' in 9 and 'does not wet' in 0, while guessing that metals alone are wetted gets 50. No nitride, silica or passivated face was among these. The search can miss a form's lowest cluster, and the slab, its mesh or a sheet's cell can be too small. A search of twice the effort from another seed, on 25 random pairs whose surface mostly stays intact, ended over 0.1 eV lower for 8 of 129 structures and as much higher for 1 (by at most 1.2 eV, or 11% of that one's binding against free atoms). It found 6 forms that the first hadn't, and missed 3. With a denser mesh (and a metal one layer thicker) or a wider sheet, the binding per atom of 12 clusters of four against free atoms moved by at most 0.09 eV (2%). Heaped less flat moved by at most 0.11 eV (10% of its mean size), but for one case whose new search missed the lowest heap, by 2.0 eV."], "members": [{"member": "2 atoms", "r²SCAN+rVV10": 0.94, "RPBE": 0.76, "PBEsol": 0.96}, {"member": "3 atoms", "r²SCAN+rVV10": 0.87, "RPBE": 0.7, "PBEsol": 0.88}, {"member": "4 atoms", "r²SCAN+rVV10": 0.73, "RPBE": 0.6, "PBEsol": 0.73}, {"member": "5 atoms", "r²SCAN+rVV10": 0.74, "RPBE": 0.6, "PBEsol": 0.74}, {"member": "6 atoms", "r²SCAN+rVV10": 0.65, "RPBE": 0.53, "PBEsol": 0.65}], "agreement": {"margin": 0.04, "all methods": {"on_each_member's_sign": {"agree": 5, "disagree": 0}, "on_each_pair's_order": {"agree": 9, "disagree": 0, "too_close_to_tell": 1}}, "RPBE against r²SCAN+rVV10": {"on_each_member's_sign": {"agree": 5, "disagree": 0}, "on_each_pair's_order": {"agree": 9, "disagree": 0, "too_close_to_tell": 1}, "mean_difference": -0.148, "mean_absolute_difference_as_percent_of_the_mean_size": 18.8, "mean_absolute_difference_in_changes_between_members_as_percent_of_their_mean_size": 22.2}, "PBEsol against r²SCAN+rVV10": {"on_each_member's_sign": {"agree": 5, "disagree": 0}, "on_each_pair's_order": {"agree": 9, "disagree": 0, "too_close_to_tell": 1}, "mean_difference": 0.006, "mean_absolute_difference_as_percent_of_the_mean_size": 0.8, "mean_absolute_difference_in_changes_between_members_as_percent_of_their_mean_size": 6.9}}}, {"quantity": "heaped less flat, for the whole cluster (positive if flat is lower), in eV", "methods_and_checks": ["Slab DFT in our DFT code, on the lowest flat and heaped clusters that a search with learned potentials and DFT found. Each semilocal method relaxed those, and any hybrid's or VASP's values are single points. A positive binding is a gain. One that breaks or much stretches a bond of the slab counts as reacted, and is used only where no other was found, or where most clusters react. A cluster is heaped if an atom sits on top of others, or stands over 1.2 Å above one and clearly further from the slab, so an upright one counts. Any other is called flat, and can be tilted, puckered or even three-dimensional. Either may be a saddle. This method missed our own marks against measurements. In r²SCAN+rVV10, dimers' binding on metals had a median error of 47% (0.09 eV; always guessing the measured median gives 34%), too strong in 6 of 14, with the right sign in 10 of 11 changes over 0.1 eV. Lone atoms' binding, nearly all on metals, had a median error of 26% (0.53 eV; always guessing the measured median gives 15%), too strong in 21 of 26, with the right sign in 48 of 62 changes over 0.1 eV. Whether the flat cluster of six is the lower gave the observed wetting in 50 of 59 pairs, and wrongly said 'wets' in 9 and 'does not wet' in 0, while guessing that metals alone are wetted gets 50. No nitride, silica or passivated face was among these. The search can miss a form's lowest cluster, and the slab, its mesh or a sheet's cell can be too small. A search of twice the effort from another seed, on 25 random pairs whose surface mostly stays intact, ended over 0.1 eV lower for 8 of 129 structures and as much higher for 1 (by at most 1.2 eV, or 11% of that one's binding against free atoms). It found 6 forms that the first hadn't, and missed 3. With a denser mesh (and a metal one layer thicker) or a wider sheet, the binding per atom of 12 clusters of four against free atoms moved by at most 0.09 eV (2%). Heaped less flat moved by at most 0.11 eV (10% of its mean size), but for one case whose new search missed the lowest heap, by 2.0 eV."], "members": [{"member": "4 atoms", "r²SCAN+rVV10": 2.34, "RPBE": 1.99, "PBEsol": 2.23}, {"member": "5 atoms", "r²SCAN+rVV10": 1.61, "RPBE": 1.51, "PBEsol": 1.56}, {"member": "6 atoms", "r²SCAN+rVV10": 2.0, "RPBE": 1.8, "PBEsol": 2.0}], "agreement": {"margin": 0.05, "all methods": {"on_each_member's_sign": {"agree": 3, "disagree": 0}, "on_each_pair's_order": {"agree": 3, "disagree": 0}}, "RPBE against r²SCAN+rVV10": {"on_each_member's_sign": {"agree": 3, "disagree": 0}, "on_each_pair's_order": {"agree": 3, "disagree": 0}, "mean_difference": -0.217, "mean_absolute_difference_as_percent_of_the_mean_size": 10.9, "mean_absolute_difference_in_changes_between_members_as_percent_of_their_mean_size": 34.2}, "PBEsol against r²SCAN+rVV10": {"on_each_member's_sign": {"agree": 3, "disagree": 0}, "on_each_pair's_order": {"agree": 3, "disagree": 0}, "mean_difference": -0.0533, "mean_absolute_difference_as_percent_of_the_mean_size": 2.7, "mean_absolute_difference_in_changes_between_members_as_percent_of_their_mean_size": 15.1}}}]}